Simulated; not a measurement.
{"formula": "AuIr5S8", "space_group": "F-43m", "property": "phonon spectrum", "method": {"name": "harmonic phonons by finite displacements in r²SCAN", "program": "The DFT code for the forces and phonopy 4.13 for the interpolation, with our own scripts for the force constants and sums", "known_error": "In our tests on crystals that r²SCAN makes magnetic metals, the highest optical frequency at Γ, without any longitudinal shift, was typically 4% from the measured one and at worst 19% (12 crystals), but it gave a stable ferromagnet (hcp Co) a large imaginary mode in two programs."}, "notes": ["The force constants are from frozen waves at 3 distinct wavevectors, on a superlattice that is at least 14 Å across.", "The electrons are smeared by 0.15 eV, which weakens any anomaly that comes from the Fermi surface.", "The sums over the modes are given whether or not the crystal survives to each temperature, and leave out anharmonicity, thermal expansion, the electrons' part and the spins' part.", "The k-points can move a metal's low modes far: in our tests a denser mesh raised one by half in one metal, and made a large imaginary one real in another.", "The spectrum is that of this magnetic state, and weak moments that the real metal lacks could hide an instability.", "An instability that the Fermi surface causes between the calculated wavevectors could be missed, as could a weak one to a uniform strain.", "The Debye temperature is that of a Debye spectrum with the same mean frequency, and can lie far from the usual one, which rests on the sound waves.", "The dispersion's lines are in the reciprocal axes of the conventional cell, and run from Γ up to the wave that doubles the primitive cell. A point with * is interpolated, which is least sure for the lowest branches, and can make a real mode imaginary.", "The values leave out spin–orbit coupling.", "The remaining notes are on the crystal's structure and ground state.", "The magnetic orders were compared without spin–orbit coupling, which is strong on Ir, and can change which is lowest.", "r²SCAN can give a metal moments that are too large, or that the real one lacks, and can choose the wrong order."], "caution": "The crystal's structure or ground state is in some doubt; see the notes after the results.", "structure": {"cell": {"a": 9.966}, "sites": [["Au", "4a", 0, 0, 0], ["Ir", "4c", 0.25, 0.25, 0.25], ["Ir", "16e", 0.6259, 0.6259, 0.6259], ["S", "16e", 0.3852, 0.3852, 0.3852], ["S", "16e", 0.8602, 0.8602, 0.8602]], "relaxed_in": "r²SCAN", "starting_structure": "a guess, made by putting other elements into a known structure and scaling its cell"}, "values": {"has_imaginary_modes": false, "highest_frequency_cm-1": 427, "optical_frequencies_at_gamma_cm-1": [67, 67, 67, 93, 93, 93, 106, 106, 106, 148, 148, 149, 149, 149, 198, 269, 269, 282, 282, 282, 286, 286, 286, 318, 318, 318, 322, 322, 322, 334, 334, 334, 334, 334, 369, 396, 396, 396, 427], "frequencies_at_zone_boundary_cm-1": {"L": [43, 43, 68, 68, 68, 86, 86, 98, 101, 101, 121, 121, 133, 133, 142, 146, 146, 185, 245, 245, 274, 274, 280, 293, 293, 293, 311, 311, 321, 322, 326, 326, 334, 337, 337, 352, 352, 365, 375, 385, 385, 418], "X": [53, 53, 69, 80, 80, 83, 83, 98, 109, 109, 112, 122, 127, 130, 130, 134, 164, 165, 255, 264, 267, 267, 271, 298, 298, 300, 316, 316, 316, 322, 325, 325, 332, 339, 351, 357, 360, 360, 373, 373, 395, 409]}, "dispersion_cm-1": {"(ζ, 0, 0)": {"ζ = 0": [0, 0, 0, 67, 67, 67, 93, 93, 93, 106, 106, 106, 148, 148, 149, 149, 149, 198, 269, 269, 282, 282, 282, 286, 286, 286, 318, 318, 318, 323, 323, 323, 334, 334, 334, 334, 334, 369, 396, 396, 396, 427], "ζ = 1/2*": [30, 30, 60, 70, 70, 77, 95, 95, 97, 106, 106, 114, 140, 142, 142, 144, 150, 189, 258, 260, 269, 269, 283, 293, 294, 294, 317, 317, 317, 319, 323, 323, 333, 337, 344, 344, 345, 360, 388, 388, 393, 420], "ζ = 1": [53, 53, 69, 80, 80, 83, 83, 98, 109, 109, 112, 122, 127, 130, 130, 134, 164, 165, 255, 264, 267, 267, 271, 298, 298, 300, 316, 316, 316, 322, 325, 325, 332, 339, 351, 357, 360, 360, 373, 373, 395, 409]}, "(ζ, ζ, 0)": {"ζ = 0": [0, 0, 0, 67, 67, 67, 93, 93, 93, 106, 106, 106, 148, 148, 149, 149, 149, 198, 269, 269, 282, 282, 282, 286, 286, 286, 318, 318, 318, 323, 323, 323, 334, 334, 334, 334, 334, 369, 396, 396, 396, 427], "ζ = 1/2*": [46, 46, 65, 68, 71, 87, 89, 96, 100, 103, 112, 117, 130, 138, 144, 145, 148, 183, 247, 254, 271, 272, 288, 289, 290, 298, 312, 315, 318, 320, 325, 325, 336, 337, 340, 351, 352, 360, 378, 386, 390, 417], "ζ = 1": [53, 53, 69, 80, 80, 83, 83, 98, 109, 109, 112, 122, 127, 130, 130, 134, 164, 165, 255, 264, 267, 267, 271, 298, 298, 300, 316, 316, 316, 322, 325, 325, 332, 339, 351, 357, 360, 360, 373, 373, 395, 409]}, "(ζ, ζ, ζ)": {"ζ = 0": [0, 0, 0, 67, 67, 67, 93, 93, 93, 106, 106, 106, 148, 148, 149, 149, 149, 198, 269, 269, 282, 282, 282, 286, 286, 286, 318, 318, 318, 323, 323, 323, 334, 334, 334, 334, 334, 369, 396, 396, 396, 427], "ζ = 1/4*": [26, 26, 54, 68, 68, 75, 91, 91, 101, 104, 111, 111, 142, 142, 144, 148, 148, 192, 255, 255, 276, 276, 283, 288, 293, 293, 316, 316, 320, 321, 323, 323, 334, 334, 338, 344, 344, 360, 390, 392, 392, 423], "ζ = 1/2": [43, 43, 68, 68, 68, 86, 86, 98, 101, 101, 121, 121, 133, 133, 142, 146, 146, 185, 245, 245, 274, 274, 280, 293, 293, 293, 311, 311, 321, 322, 326, 326, 334, 337, 337, 352, 352, 365, 375, 385, 385, 418]}}, "density_of_states": {"bin_width_cm-1": 25, "percent_of_modes": [0, 3, 8, 9, 9, 10, 2, 2, 0, 2, 8, 9, 13, 11, 7, 6, 2, 0]}, "mean_frequency_cm-1": 230, "mean_frequency_by_element_cm-1": {"Au": 69, "Ir": 131, "S": 312}, "debye_temperature_of_the_mean_frequency_K": 441, "widest_gap_cm-1": 47, "branch_groups": [{"branches": 18, "range_cm-1": [0, 198], "kinetic_energy_percent": {"Ir": 76, "Au": 16}}, {"branches": 23, "range_cm-1": [245, 397], "kinetic_energy_percent": {"S": 94}}, {"branches": 1, "range_cm-1": [409, 427], "kinetic_energy_percent": {"S": 99}}], "zero_point_energy_meV_per_atom": 42.8, "vibrational_free_energy_meV_per_atom": {"50 K": 42, "100 K": 39, "200 K": 24, "298 K": -1, "600 K": -118, "1000 K": -331}, "vibrational_entropy_J_per_K_mol_atoms": {"50 K": 3.2, "100 K": 9.0, "200 K": 20.0, "298 K": 28.3, "600 K": 44.7, "1000 K": 57.1}, "isochoric_heat_capacity_J_per_K_mol_atoms": {"50 K": 5.6, "100 K": 11.9, "200 K": 19.4, "298 K": 22.1, "600 K": 24.2, "1000 K": 24.7}, "isochoric_specific_heat_at_298_K_J_per_g_K": 0.219, "mean_on_site_force_constant_N_per_m": {"Au": 71, "Ir": 239, "S": 193}, "rms_displacement_along_one_axis_at_298_K_Å": {"Au": 0.105, "Ir": 0.071, "S": 0.077}, "rms_displacement_along_one_axis_at_0_K_Å": {"Au": 0.037, "Ir": 0.029, "S": 0.044}}, "ground_state": {"method": "r²SCAN", "program": "dft", "energy_above_hull_meV_per_atom": 135, "magnetic_order": "ferromagnetic", "kind_of_order_is_decided_in_this_method": false}, "notes_on_the_results": {"notes": ["The zone's boundary is listed only where a wave doubles the cell. The softest mode there has 46% of its kinetic energy on Ir, 39% on Au and 15% on S, and moves the atoms mostly across the wavevector. Au moves furthest.", "The forces are those of its calculated ferromagnetic order at 0 K.", "The remaining notes are on the crystal's structure and ground state.", "The magnetic order is undecided, since the lowest states are too close to rank with confidence.", "The Ir ions lie on a symmetry axis and, by a rough count from the net moment, may have their d level partly filled. Uniform strains that split it led to no clearly lower state, but no run started from a Jahn–Teller distortion that alternates from ion to ion. So r²SCAN could have missed a gap that needs such a distortion, or an order of the orbitals or charges."]}, "run_times": {"this_property": ["r²SCAN single point (14 atoms, 6×6×6 k-mesh, spin-polarised): 37 s on 4 vCPUs (AMD EPYC).", "r²SCAN single point, 24 runs (spin-polarised): from 31 s (14 atoms, 6×6×6 k-mesh) to 2.6 min (28 atoms, 108 k-points) on 16 vCPUs (AMD EPYC), summing to 39 min.", "phonopy, phonon spectrum and thermal properties from given force constants (14 atoms): 2 s on 4 vCPUs (AMD EPYC).", "phonopy, phonon density of states from given force constants (14 atoms): 2 s on 4 vCPUs (AMD EPYC).", "phonopy, phonon dispersion from given force constants (14 atoms): 2 s on 4 vCPUs (AMD EPYC).", "Together these used 10 vCPU-hours."]}}